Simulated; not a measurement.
{"formula": "Ca3Rh2H12", "space_group": "P-3m1", "property": "Bader charges", "method": {"name": "r²SCAN, with Bader's analysis of the density", "program": "our DFT code", "known_error": "In our tests on over 100 crystals, our DFT code's and VASP's mean charges of an element differed by 0.01 e in the median, and by about 0.3 e at most, in perchlorates, where our DFT code's match a calculation with all the electrons."}, "notes": ["Sites are numbered by element in the order of the structure's list, and are given only where an element's atoms differ by 0.05 e or more.", "A Bader charge is not an oxidation state: in a salt it's usually smaller, and in an alloy it also counts how the atoms share the space.", "Our own script averages the atoms' charges, and gives any maximum of the density on a bond between two like atoms of a non-metal or metalloid to those atoms.", "The remaining notes are on the crystal's structure and ground state.", "The gap in r²SCAN is typically 20 to 30% too narrow, by our tests."], "values": {"mean_charges_e": {"Ca": 1.56, "Rh": 0.0, "H": -0.39}, "charges_of_unlike_sites_e": {"Ca1": 1.64, "Ca2": 1.52}, "mean_basin_volumes_Å3": {"Ca": 13.4, "Rh": 17.6, "H": 7.9}}, "structure": {"cell": {"a": 4.905, "c": 8.162}, "sites": [["Ca", "1a", 0, 0, 0], ["Ca", "2d", "1/3", "2/3", 0.3625], ["Rh", "2d", "1/3", "2/3", 0.748], ["H", "6i", 0.1739, 0.8261, 0.632], ["H", "6i", 0.4887, 0.5113, 0.8681]], "relaxed_in": "r²SCAN", "starting_structure": "a guess, made by putting other elements into another crystal's structure, and relaxing or resizing it with learned potentials"}, "ground_state": {"method": "r²SCAN", "program": "our DFT code", "energy_above_hull_meV_per_atom": 0, "magnetic_order": "none"}, "notes_on_the_results": {"notes": ["The remaining notes are on the crystal's structure and ground state.", "The crystal's relaxation began in space group C2 with 17 atoms in the primitive cell, and ended within 0.03 Å of the higher symmetry of space group P-3m1."]}, "run_times": {"this_property": ["Our DFT code, r²SCAN single point with Bader charges (17 atoms, 256 k-points): 9 s on 16 vCPUs (Intel Xeon)."]}}